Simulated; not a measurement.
{"formula": "MgPt3Sn5", "space_group": "C2/c", "property": "plasma frequency and Fermi velocity", "method": {"name": "r²SCAN", "program": "The DFT code and BoltzTraP2 26.3.1", "known_error": "In our tests on 28 metals, its plasma frequencies missed the measured ones by 13% in the median and were mostly too high, most of all in the magnets Fe and FeSn, at 1.7 and 2.6 times the measured."}, "notes": ["BoltzTraP2 interpolated the bands from 9182 irreducible k-points. The sums over the Fermi surface are at 300 K, without spin–orbit coupling. The plasma frequency is Drude's, unscreened. All electrons are taken to have one mean free path λ, which isn't calculated. Correlations that make electrons heavier are left out."], "values": {"plasma_frequency_eV": 4.64, "rms_fermi_velocity_1e5_m_per_s": 7.44, "resistivity_times_mean_free_path_1e-16_ohm_m2": 19.0, "lowest_plasma_frequency_eV": 4.28, "highest_plasma_frequency_eV": 4.85, "resistivity_times_mean_free_path_along_best_axis_1e-16_ohm_m2": 18.0, "resistivity_times_mean_free_path_along_worst_axis_1e-16_ohm_m2": 20.9}, "structure": {"cell": {"a": 14.353, "b": 6.4, "c": 9.036, "beta": 108.64}, "sites": [["Mg", "4e", 0, 0.2557, 0.25], ["Pt", "4a", 0, 0, 0], ["Pt", "8f", 0.1688, 0.4923, 0.8351], ["Sn", "4e", 0, 0.7515, 0.25], ["Sn", "8f", 0.1634, 0.248, 0.5751], ["Sn", "8f", 0.1638, 0.2532, 0.0891]], "relaxed_in": "r²SCAN", "starting_structure": "a guess, made by putting other elements into another crystal's structure, and relaxing or resizing it with learned potentials"}, "ground_state": {"method": "r²SCAN", "program": "dft", "energy_above_hull_meV_per_atom": 0, "magnetic_order": "none"}, "notes_on_the_results": {"notes": ["The plasma frequency is 4.85 eV at 3° from a, 4.76 at 3° from the normal to the ab plane and 4.28 along b, with a root mean square of 4.64. On their own k-mesh, these sums have 0.33 states per eV and atom at the Fermi level.", "The resistivity times λ is 18.0 × 10⁻¹⁶ Ω m² at 3° from the normal to the bc plane, 18.4 at 3° from c and 20.9 along b, with a harmonic mean of 19.0."]}, "run_times": {"this_property": ["r²SCAN single point with band energies, 24 runs (18 atoms, 135 k-points): from 21 s (bands at 58 k-points) to 1.9 min (bands at 919 k-points) on 16 vCPUs, summing to 30 min.", "BoltzTraP2, band interpolation and Boltzmann transport, 4 runs (18 atoms, 7 bands): from 6 s (58 irreducible k-points) to 11 s (1,146 irreducible k-points) on 4 vCPUs (Intel Xeon), summing to 32 s.", "BoltzTraP2, band interpolation and Boltzmann transport, 2 runs (18 atoms, 7 bands): 30 s (3,172 irreducible k-points) and 3.7 min (9,182 irreducible k-points) on 32 vCPUs.", "Together these used 10 vCPU-hours."]}}